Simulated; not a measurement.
{"material": "amorphous Ge₃₆Sb₅Te₄₀.₇Se₁₈.₃", "family": "chalcogenide glasses", "design": {"Ge": 36, "As": 0, "Sb": 5, "Si": 0, "Ga": 0, "chalcogens": {"Te": 69, "Se": 31}}, "nominal_atomic_percent": {"Ge": 36, "Sb": 5, "Te": 40.71, "Se": 18.29}, "method": "One small cell of this glass, which a learned potential quenched from the melt. r²SCAN-D3 in the DFT code relaxed the atoms without spin, in a cell whose volume the potential had set, and HSE06 was run on the result. A gap lies between a cell's highest filled and lowest empty levels at Γ. The gap without tail states leaves about four orbitals per hundred atoms out of each band. The formation energy is from the elements' crystals, with no correction. The quench is many orders of magnitude faster than any real melt's, and the glass has no hydrogen or pores, so a deposited film may be denser or lighter. This composition may crystallise or unmix when it is really melted. In tests r²SCAN-D3 lowered the potential's resting cells by 20 to 75 meV/atom, so the potential's structures are approximate.", "check_against_measurements": "None of these values has been checked against measurements.", "atoms_in_the_cell": {"Ge": 29, "Sb": 4, "Se": 14, "Te": 32}, "shows_crystalline_order": false, "formation_energy_ev_per_atom": -0.03, "r2scan_gap_ev": 0.551, "r2scan_gap_without_tail_states_ev": 1.143, "hse06_gap_ev": 0.85, "hse06_gap_without_tail_states_ev": 1.491, "relaxation": {"converged": true, "steps": 19, "energy_change_ev": -3.162, "largest_force_left_ev_per_angstrom": 0.052}, "structure_from_the_learned_potential": {"cubic_cell_side_angstrom": 13.585, "positions_angstrom": {"Ge": [[1.576, 12.993, 4.551], [9.448, 8.803, 3.81], [10.902, 9.722, 9.095], [9.659, 1.085, 13.055], [5.683, 3.252, 6.399], [7.71, 8.304, 8.333], [12.88, 5.003, 0.886], [10.673, 1.88, 9.109], [1.554, 8.177, 1.696], [10.552, 5.405, 1.954], [0.541, 10.011, 7.116], [7.608, 11.434, 12.731], [7.127, 1.8, 9.19], [2.694, 10.352, 1.379], [4.146, 11.415, 11.563], [3.862, 7.014, 7.509], [0.277, 0.712, 7.606], [9.33, 3.25, 6.401], [7.498, 12.666, 1.382], [2.887, 7.725, 11.707], [1.797, 3.622, 5.993], [12.102, 3.473, 4.66], [1.65, 2.01, 2.407], [13.25, 8.208, 3.383], [8.007, 8.996, 12.142], [4.915, 0.921, 12.955], [0.317, 6.692, 9.301], [10.05, 6.368, 10.482], [8.39, 7.863, 0.735]], "Sb": [[3.083, 3.929, 12.797], [7.084, 13.492, 4.957], [5.465, 10.91, 7.261], [11.705, 1.061, 1.3]], "Se": [[3.816, 2.726, 1.403], [7.538, 1.367, 0.612], [4.647, 10.124, 13.522], [7.235, 8.579, 2.651], [5.001, 2.829, 11.437], [10.378, 8.717, 11.469], [3.986, 4.913, 5.862], [6.157, 12.719, 11.192], [9.022, 0.919, 7.584], [11.391, 3.746, 7.83], [2.897, 1.629, 4.619], [12.42, 5.509, 10.707], [2.48, 5.889, 10.022], [10.519, 2.925, 2.744]], "Te": [[6.073, 8.215, 6.227], [0.456, 7.143, 13.167], [9.271, 12.533, 3.299], [12.675, 0.814, 5.221], [2.292, 13.263, 11.976], [6.962, 2.638, 4.207], [0.128, 9.314, 9.696], [5.015, 1.005, 7.561], [1.634, 2.705, 8.522], [7.378, 4.394, 8.064], [7.988, 10.891, 8.595], [0.015, 6.225, 6.738], [4.697, 6.301, 13.416], [3.622, 10.713, 3.871], [3.841, 9.923, 9.42], [13.232, 2.728, 13.184], [10.926, 8.466, 1.498], [1.042, 12.254, 0.714], [9.467, 2.935, 11.196], [11.82, 10.54, 5.986], [3.64, 6.754, 2.359], [12.347, 13.535, 9.572], [8.415, 5.291, 0.447], [9.923, 12.362, 11.921], [10.155, 7.351, 7.859], [5.22, 12.872, 2.804], [13.034, 10.898, 3.45], [0.652, 4.579, 3.146], [9.947, 6.164, 4.436], [1.925, 8.137, 5.682], [6.74, 7.27, 10.558], [2.001, 12.29, 7.21]]}}, "structure_relaxed_by_dft": {"cubic_cell_side_angstrom": 13.585, "positions_angstrom": {"Ge": [[1.353, 13.229, 4.323], [9.226, 8.701, 4.031], [10.882, 9.772, 8.598], [9.745, 1.013, 12.93], [5.314, 3.026, 6.507], [7.687, 8.187, 8.407], [12.817, 5.135, 1.123], [10.723, 1.703, 9.019], [1.576, 8.18, 1.812], [10.499, 5.0, 2.127], [0.395, 10.176, 6.935], [7.731, 11.331, 12.749], [7.177, 1.426, 9.067], [2.679, 10.354, 1.395], [4.169, 11.532, 11.504], [3.346, 7.063, 7.289], [0.326, 0.71, 7.706], [9.198, 3.247, 6.389], [7.593, 12.619, 1.342], [2.621, 7.828, 11.788], [1.744, 3.52, 6.051], [12.81, 3.864, 5.422], [1.605, 2.246, 2.389], [13.417, 8.45, 3.62], [8.083, 8.83, 12.33], [4.912, 0.912, 13.045], [0.289, 6.744, 9.285], [10.033, 6.341, 10.669], [8.429, 7.785, 0.954]], "Sb": [[3.136, 3.8, 12.543], [7.063, 13.511, 4.855], [5.433, 10.884, 7.345], [11.724, 1.199, 1.182]], "Se": [[3.792, 2.832, 1.271], [7.659, 1.291, 0.494], [4.557, 10.2, 13.463], [7.068, 8.286, 2.782], [5.262, 2.827, 11.488], [10.347, 8.681, 11.604], [3.66, 5.084, 5.805], [6.298, 12.63, 11.268], [9.095, 0.786, 7.441], [11.511, 3.612, 7.973], [2.9, 1.868, 4.603], [12.477, 5.666, 10.803], [2.496, 6.069, 10.043], [10.499, 2.709, 2.858]], "Te": [[6.045, 7.639, 6.495], [0.269, 7.273, 13.297], [9.395, 12.502, 3.166], [12.658, 0.956, 5.437], [2.483, 13.426, 11.746], [6.974, 2.654, 4.34], [0.08, 9.456, 9.5], [5.139, 0.278, 7.513], [1.9, 2.587, 8.511], [7.193, 4.119, 8.156], [8.044, 10.781, 8.467], [13.487, 6.518, 6.781], [4.46, 6.369, 13.207], [3.785, 10.8, 3.827], [3.822, 9.914, 9.473], [13.145, 3.052, 13.169], [10.651, 8.898, 1.679], [0.918, 12.128, 0.729], [9.518, 2.792, 11.052], [11.602, 10.406, 6.03], [3.732, 6.765, 2.227], [12.4, 13.397, 9.624], [8.674, 5.241, 0.294], [10.099, 12.163, 12.039], [10.112, 7.19, 7.933], [5.294, 13.03, 2.566], [13.147, 11.108, 3.075], [0.808, 4.792, 3.161], [10.096, 6.05, 4.443], [2.082, 8.832, 5.295], [6.719, 7.327, 10.688], [1.94, 12.34, 6.951]]}}, "run_times": ["a learned potential's quench at 0.5 K/ps in LAMMPS, 4 melts to a run, 4 runs (399 to 400 atoms): 4,490 to 5,214 s each on 4 vCPUs (AMD EPYC, Intel Xeon).", "a learned potential's quench of 6 small cells in LAMMPS (81 atoms): 198 s on 4 vCPUs (AMD EPYC).", "r²SCAN-D3 relaxation, 6 runs (79 to 81 atoms): 175 to 427 s each on 16 vCPUs (Intel Xeon).", "r²SCAN-D3 single point, 6 runs (79 to 81 atoms): 13 to 20 s each on 16 vCPUs (Intel Xeon).", "HSE06 single point, 6 runs (79 to 81 atoms): 39 to 79 s each on 16 vCPUs (Intel Xeon)."]}